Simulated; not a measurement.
{"formula": "TiMnGe", "space_group": "P-62m", "property": "magnetocrystalline anisotropy and orbital moments", "method": {"name": "r²SCAN with spin–orbit coupling, in the projected form, by second variation, summed by tetrahedra, without the spins' canting", "program": "dft", "known_error": "On 20 ferromagnetic metals in our tests, given their measured structures and orders, it had the measured easy direction for 16 and the anisotropy constant within a factor of two for 10, but another order can reverse its sign. r²SCAN has no unique form for spins that can tilt. On 60 random magnets with small cells, in the DFT code but with smearing, older PAW data and coarser k-meshes, the spin–orbit part in its multicollinear form, which we trust less, differed from the projected form's by a median of 21%, and had the other sign for 6."}, "notes": ["The anisotropy field is 2K/M, the magnetic hardness is √(K/μ₀M²), and the bound on the energy product is for a coercivity as large as that field.", "The anisotropy is for 0 K, and includes the dipolar energy. We haven't tested the orbital moments against measurements.", "An element's sites are numbered as they come in the structure.", "The remaining notes are on the crystal's structure and ground state.", "r²SCAN can give a metal moments that are too large, or that the real one lacks, and can choose the wrong order.", "r²SCAN's large moments on Mn made several metals' volumes over 5% too large in our tests."], "caution": "The crystal's structure or ground state is in some doubt; see the notes after the results.", "values": {"anisotropy_constant_MJ_per_m3": 0.12, "anisotropy_energy_meV_per_magnetic_atom": 0.034, "easy_axis": "c", "direction_is_clear_of_the_k_point_error": true, "anisotropy_field_T": 0.45, "magnetic_hardness_parameter": 0.59, "bound_on_the_energy_product_kJ_per_m3": 86, "spin_magnetisation_T": 0.66, "orbital_moments_μB": {"spins along c": {"Ti": -0.015, "Mn": 0.01, "Ge1": 0.002}, "spins along a": {"Ti": -0.016, "Mn": 0.011, "Ge1": 0.0}}}, "structure": {"cell": {"a": 6.621, "c": 3.616}, "sites": [["Ti", "3f", 0.4133, 0, 0], ["Mn", "3g", 0.7465, 0, 0.5], ["Ge", "1a", 0, 0, 0], ["Ge", "2d", "1/3", "2/3", 0.5]], "relaxed_in": "r²SCAN", "starting_structure": "a guess, made by putting other elements into another crystal's structure, and relaxing or resizing it with learned potentials"}, "ground_state": {"method": "r²SCAN", "program": "dft", "energy_above_hull_meV_per_atom": 0, "magnetic_order": "ferrimagnetic"}, "notes_on_the_results": {"notes": ["Spin–orbit coupling is added to the collinear state by second variation. In r²SCAN the spin moments within atomic spheres are Ti −0.69, Mn 3.38, Ge1 −0.08 μB. The magnetic atoms are taken to be those of Mn.", "The easy axis is c. Spins at right angles to it, along a, cost 0.0338 meV per magnetic atom more, so K = 0.118 MJ/m³, to within about 0.015 from the k-points and how they are summed.", "In meV per magnetic atom, the energy along a less that along c is made of +0.051 from spin–orbit coupling in second variation with smearing, −0.001 from removing the smearing and −0.015 from the dipolar fields between the atoms (without a sample's shape). Half the change in each element's spin–orbit energy is Ti −0.011, Mn +0.037, Ge +0.025. That splits what two elements cause together equally between them, and would add up to the first part if second order were exact.", "Orbital moments are means over a site's atoms, projected on orthogonalised (Löwdin) atomic orbitals, in second variation, and positive where parallel to the atom's spin.", "The dipolar part is summed over the spin density of the run without spin–orbit coupling. It leaves out each atom's field on itself, taking an atom to be all the points that lie nearest to it. With touching spheres as the atoms, it would be −0.016 meV per magnetic atom, in place of −0.015.", "In its projected form, r²SCAN sees the spin density only along the direction that is being tested, so a tilt of the spins away from that direction has no exchange field. Symmetry lets the spins cant when they lie along some of these directions. The projected form leaves out the energy of that canting, which can exceed the whole anisotropy, and reverse its sign.", "The finest k-mesh has 2,880 points. The directions' energies are summed on it by tetrahedra, which have no smearing but converge more slowly with the k-mesh. The density, the spin and orbital moments and the elements' shares have a Gaussian smearing of 0.1 eV. The PAW data and the cutoff, of 528 eV, are the defaults of the DFT code.", "The remaining notes are on the crystal's structure and ground state.", "Learned potentials relaxed some other structures of this formula and put them higher, and DFT didn't calculate them, so one may still be lower."]}, "run_times": {"this_property": ["r²SCAN single point (9 atoms, 360 k-points, spin-polarised): 28 s on 4 vCPUs (Intel Xeon).", "NumPy and SciPy, dipolar sum over the spin density: 6 s on 4 vCPUs (Intel Xeon).", "r²SCAN single point with force-theorem magnetic anisotropy, continued from the converged state (9 atoms, 360 k-points, 2,880-point k-mesh for the non-self-consistent bands, spin-polarised): 3.5 min on 4 vCPUs (Intel Xeon).", "Together these used 16 vCPU-minutes."]}}